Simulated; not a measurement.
{"material": "Cmcm Y₃Ge₄(001) on R-3m GeSb₂Te₄(0001)", "family": "metals on semiconductors and insulators", "design": {"substrate": "GeSb2Te4", "film": "Y3Ge4", "fit": 1}, "method": "One abrupt interface between two stoichiometric slabs in vacuum, at 0 K, with the film strained to the substrate. Indices are on the axes of each space group's standard setting. Each crystal was relaxed beforehand in r²SCAN+rVV10 in VASP. The learned potential PET-MAD ranked its faces and endings, and with D3 chose the arrangement, and but for magnetic metals and some other magnets set the film's thinning and inner displacements and each slab's far face, which DFT holds as they are. r²SCAN+rVV10 in our DFT code (PAW, 480 eV, dipole correction) relaxed up to 6 Å on each side of the interface, and the same atoms of each slab alone, for up to three pairs of endings. The values are those of the pair with the highest work of separation less the cost of its two cuts, which is the potential's less what the bare slabs gain in DFT. Band edges are those of the unstrained bulk crystals in HSE06, plus any spin–orbit shift, lined up by the atoms' potentials in each slab's middle, and followed to the interface along any field there. The spin–orbit shifts of GeSb₂Te₄ are HSE06's own, on that build. They're how far the whole zone's edges move, against the mean potential, when the coupling is turned on.", "check_against_measurements": {"summary": "The barriers were compared with published measurements on 249 pairs, whatever face was measured and with a pair's two barriers related by its measured gap, and were 0.45 eV off for electrons and 0.53 for holes (root mean square), with the largest misses on wide gaps. Their differences between two substrates under one metal beat predicting none, though for electrons only narrowly without the gaps of over 5 eV, but those between two metals on one substrate didn't: they were 0.44 eV off against 0.38, though 70% of those measured at 0.2 eV or more had the right sign. The works were compared with those of 62 pairs, mostly from liquid drops on ceramics or glass and then raised by 28% (the median by which the solid metals' calculated surface energies exceed their liquids' measured surface tensions), and were 0.76 J/m² too high on average, most of all on nitrides, SiC and diamond, and their differences were worse than predicting none (1.04 against 0.54 J/m²). The dipole is unchecked. Where two metals' barriers were calculated to differ by 0.65 eV or more, the measured difference was typically a third of that, so a ranking of metals is the calculation's, and may not hold in real contacts. The 25 electron barriers that were calculated at 0.6 eV or less, with 1.5 eV or more for holes, were 0.5 eV too low on average. About a fifth of the library was added after this comparison: most of its magnets, ordered alloys and semimetals, every crystal of over 24 atoms, and those with Pr, Nd or a noble gas. Eleven electron barriers with those metals, seven of them Cr's, were then 0.77 eV off, or 0.43 without Cr on BN, which was 2.2 eV too low. Three more were stopped unfinished.", "properties": {"electron barrier": {"bar": "missed, with an error in a change of substrate of 0.63 eV, against a bar of 0.40 and 1.31 for predicting no change", "least_change_taken_as_resolved": "0.65 eV"}, "hole barrier": {"bar": "missed, with an error in a change of substrate of 0.80 eV, against a bar of 0.40 and 1.71 for predicting no change", "least_change_taken_as_resolved": "0.8 eV"}}, "failed": {"a barrier's change between two metals on one substrate": "an error of 0.44 eV, against a bar of 0.40 and 0.38 for predicting no change", "work of separation": "an error in a change of 1.04 J/m², against a bar of 0.45 and 0.54 for predicting no change"}}, "known_limit": "Against measurements of liquid metals on crystals with a gap, this method's works of separation did worse than predicting no change. They are those of ideal, clean faces, and can be many times the measured ones, above all on diamond, SiC and nitrides. Our DFT code often warns that a k-mesh, which is shifted off Γ, lacks the crystal's symmetry. For 107 bulk crystals with that warning, the HSE06 gaps were within 0.1 eV of VASP's. Its effect on the slabs is untested.", "warnings": ["GeSb₂Te₄ is a small ordered cell, which stands for a crystal whose mixed atoms are usually disordered. Its gap and band edges may differ from a random one's by a few tenths of an eV.", "Nothing tests how far the two crystals would react in time, or whether this interface could be grown. Other faces, endings or oxygen contents can give very different values."], "caution": "Some of these results are doubtful; see the notes after them.", "substrate": {"formula": "GeSb2Te4", "space_group": "R-3m", "lattice_lengths_A": [4.26, 4.26, 41.25], "face": "(0001)", "cells_in_the_ending": 1, "outer_planes_before_relaxing": "Te, Sb at 1.7 Å", "on_the_relaxed_bare_face": "each element's outermost atom lies at a depth of 0.0 Å for Te, 1.7 Å for Sb and 5.4 Å for Ge", "hse06_gap_eV": 0.12, "r2scan_rvv10_gap_without_spin_orbit_coupling_eV": 0.31, "spin_orbit_coupling_included": true, "bare_ionisation_energy_eV": 4.57, "bare_electron_affinity_eV": 4.44}, "film": {"formula": "Y3Ge4", "space_group": "Cmcm", "lattice_lengths_A": [4.066, 10.633, 14.208], "face": "(001)", "cells_in_the_ending": 1, "outer_planes_before_relaxing": "YGe, YGe at 2.2 Å", "on_the_relaxed_bare_face": "each element's outermost atom lies at a depth of 0.0 Å for Y and 0.0 Å for Ge", "note": "The lattice lengths are the unstrained crystal's, and the bare levels the strained film's.", "bare_work_function_eV": 2.87}, "fit": "6 cells of Y₃Ge₄(001) on 8 of GeSb₂Te₄(0001), with [5-10] along [41-50], in 125.7 Å² and 196 atoms; the film is strained by −0.2% and −2.9% in the plane and +1.3% along its normal", "values": {"electron_barrier_eV": null, "hole_barrier_eV": null, "work_of_separation_J_per_m2": 1.02, "shortest_distance_across_A": 2.81, "interface_dipole_eV": null}, "standard_errors": {"electron_barrier_eV": null, "hole_barrier_eV": null, "interface_dipole_eV": null}, "definitions": {"electron_barrier_eV": "The substrate's conduction edge less the Fermi level.", "hole_barrier_eV": "The Fermi level less the substrate's valence edge.", "work_of_separation_J_per_m2": "The energy to part the interface into two relaxed slabs, with the film still strained.", "shortest_distance_across_A": "The shortest distance between an atom of the substrate and one of the film.", "interface_dipole_eV": "How far joining raises the film's levels against the substrate's, from where a common vacuum level puts them.", "standard_errors": "Rough allowances for tied endings, a field in a slab, charge in r²SCAN's bands or a semimetal's gap on the k-mesh. They aren't statistical, and leave out the method's own error."}, "search": ["the learned potential PET-MAD, with D3's dispersion, relaxed 48 placings of 3 pairs of endings, and has a work of separation of 1.14 J/m² for this one", "GeSb₂Te₄ ends, before relaxing and in one cell of its face, in Te, Sb at 1.7 Å", "Y₃Ge₄ ends, before relaxing and in one cell of its face, in YGe, YGe at 2.2 Å"], "other_endings": null, "bonding": "shortest distance across 2.81 Å (Ge–Te, the film's atom first); contacts within 1.17 times their covalent radii and 0.7 Å of both atoms' shortest: Ge–Te 1.6 per nm² at 2.81–2.87 Å, Y–Te 11.9 per nm² at 3.03–3.46 Å", "structure": {"cell_A": [[-2.13, 11.067, 0.0], [-10.65, -3.689, 0.0], [0.0, 0.0, 53.76]], "symbols": "Te Sb Te Ge Te Sb Te Te Sb Te Ge Te Sb Te Te Sb Te Ge Te Sb Te Te Sb Te Ge Te Sb Te Te Sb Te Ge Te Sb Te Te Sb Te Ge Te Sb Te Te Sb Te Ge Te Sb Te Te Sb Te Ge Te Sb Te Te Sb Te Ge Te Sb Te Te Sb Te Ge Te Sb Te Te Sb Te Ge Te Sb Te Te Sb Te Ge Te Sb Te Te Sb Te Ge Te Sb Te Te Sb Te Ge Te Sb Te Te Sb Te Ge Te Sb Te Te Sb Te Ge Te Sb Te Ge Y Ge Y Ge Ge Y Ge Y Ge Y Ge Ge Y Ge Y Ge Y Ge Ge Y Ge Y Ge Y Ge Ge Y Ge Y Ge Y Ge Ge Y Ge Y Ge Y Ge Ge Y Ge Y Ge Y Ge Ge Y Ge Y Ge Y Ge Ge Y Ge Y Ge Y Ge Ge Y Ge Y Ge Y Ge Ge Y Ge Y Ge Y Ge Ge Y Ge Y Ge Y Ge Ge Y", "substrate_atoms": 112, "positions_from_the_learned_potential_A": [[-8.52, 2.46, 6.94], [-6.38, 1.23, 8.64], [-8.52, 0.0, 10.65], [-8.52, 2.46, 12.3], [-6.39, 1.23, 13.99], [-6.39, 3.69, 16.0], [-8.52, 2.46, 17.7], [-6.39, 1.23, 20.65], [-8.52, 0.0, 22.35], [-8.52, 2.46, 24.36], [-6.39, 1.23, 26.05], [-6.32, 3.68, 27.72], [-8.46, 2.4, 29.72], [-6.4, 1.07, 31.51], [-10.65, 6.15, 6.94], [-8.51, 4.92, 8.64], [-10.65, 3.69, 10.65], [-10.65, 6.15, 12.3], [-8.52, 4.92, 13.99], [-8.52, 7.38, 16.0], [-10.65, 6.15, 17.7], [-8.52, 4.92, 20.65], [-10.65, 3.69, 22.35], [-10.65, 6.15, 24.36], [-8.52, 4.92, 26.05], [-8.44, 7.32, 27.75], [-10.65, 6.2, 29.73], [-8.51, 4.8, 31.39], [-4.26, 2.46, 6.94], [-2.12, 1.23, 8.64], [-4.26, 0.0, 10.65], [-4.26, 2.46, 12.3], [-2.13, 1.23, 13.99], [-2.13, 3.69, 16.0], [-4.26, 2.46, 17.7], [-2.13, 1.23, 20.65], [-4.26, 0.0, 22.35], [-4.26, 2.46, 24.36], [-2.13, 1.23, 26.05], [-2.17, 3.74, 27.86], [-4.41, 2.48, 29.72], [-2.15, 1.25, 31.57], [-6.39, 6.15, 6.94], [-4.25, 4.92, 8.64], [-6.39, 3.69, 10.65], [-6.39, 6.15, 12.3], [-4.26, 4.92, 13.99], [-4.26, 7.38, 16.0], [-6.39, 6.15, 17.7], [-4.26, 4.92, 20.65], [-6.39, 3.69, 22.35], [-6.39, 6.15, 24.36], [-4.26, 4.92, 26.05], [-4.24, 7.41, 27.77], [-6.47, 6.12, 29.79], [-4.35, 4.75, 31.69], [-6.39, -1.23, 6.94], [-6.38, 8.61, 8.64], [-8.52, 7.38, 10.65], [-6.39, -1.23, 12.3], [-6.39, 8.61, 13.99], [-4.26, -0.0, 16.0], [-6.39, -1.23, 17.7], [-6.39, 8.61, 20.65], [-8.52, 7.38, 22.35], [-6.39, -1.23, 24.36], [-6.39, 8.61, 26.05], [-4.22, 0.02, 27.71], [-6.31, -1.35, 29.77], [-6.58, 8.25, 31.9], [-10.65, -1.23, 6.94], [-8.51, -2.46, 8.64], [-10.65, -3.69, 10.65], [-10.65, -1.23, 12.3], [-8.52, -2.46, 13.99], [-8.52, -0.0, 16.0], [-10.65, -1.23, 17.7], [-8.52, -2.46, 20.65], [-10.65, -3.69, 22.35], [-10.65, -1.23, 24.36], [-8.52, -2.46, 26.05], [-8.45, -0.1, 27.83], [-10.72, -1.12, 29.7], [-8.48, -2.34, 31.42], [-2.13, 6.15, 6.94], [-10.64, 1.23, 8.64], [-2.13, 3.69, 10.65], [-2.13, 6.15, 12.3], [-10.65, 1.23, 13.99], [-10.65, 3.69, 16.0], [-2.13, 6.15, 17.7], [-10.65, 1.23, 20.65], [-2.13, 3.69, 22.35], [-2.13, 6.15, 24.36], [-10.65, 1.23, 26.05], [-10.69, 3.68, 27.88], [-2.25, 6.25, 29.64], [-10.59, 1.47, 31.49], [-4.26, 9.84, 6.94], [-2.12, 8.61, 8.64], [-4.26, 7.38, 10.65], [-4.26, 9.84, 12.3], [-2.13, 8.61, 13.99], [-2.13, 11.07, 16.0], [-4.26, 9.84, 17.7], [-2.13, 8.61, 20.65], [-4.26, 7.38, 22.35], [-4.26, 9.84, 24.36], [-2.13, 8.61, 26.05], [-0.08, 0.03, 27.94], [-4.41, 9.92, 29.65], [-2.1, 8.81, 31.52], [-6.91, 7.71, 46.82], [-3.91, 7.65, 45.72], [-11.54, 3.89, 45.46], [-12.17, 5.92, 43.43], [-2.17, 6.52, 43.52], [-11.53, 3.89, 41.45], [-3.85, 7.7, 41.26], [-6.47, 8.08, 39.88], [-11.93, 3.55, 38.49], [-4.25, 7.36, 38.32], [-3.61, 5.34, 36.28], [-2.96, 8.38, 36.22], [-4.23, 7.37, 34.3], [-11.94, 3.46, 33.97], [-12.24, 5.87, 46.82], [-9.23, 5.81, 45.72], [-6.21, 5.73, 45.46], [-6.84, 7.77, 43.43], [-7.5, 4.67, 43.52], [-6.2, 5.74, 41.45], [-9.18, 5.85, 41.26], [-11.8, 6.23, 39.88], [-6.61, 5.4, 38.5], [-9.58, 5.51, 38.33], [-8.93, 3.51, 36.28], [-8.29, 6.54, 36.24], [-9.59, 5.56, 34.32], [-6.64, 5.41, 33.87], [-4.43, 4.64, 46.82], [-1.42, 4.58, 45.72], [-9.05, 0.81, 45.46], [-9.68, 2.85, 43.43], [-10.34, -0.24, 43.52], [-9.04, 0.82, 41.45], [-1.37, 4.62, 41.26], [-3.99, 5.0, 39.88], [-9.45, 0.48, 38.49], [-1.78, 4.28, 38.33], [-1.13, 2.26, 36.3], [-11.14, 1.62, 36.22], [-1.79, 4.26, 34.32], [-9.45, 0.39, 34.06], [-9.75, 2.79, 46.82], [-6.75, 2.73, 45.72], [-3.73, 2.66, 45.46], [-4.36, 4.69, 43.43], [-5.01, 1.6, 43.52], [-3.72, 2.66, 41.45], [-6.69, 2.78, 41.26], [-9.31, 3.16, 39.88], [-4.13, 2.33, 38.49], [-7.1, 2.44, 38.31], [-6.43, 0.44, 36.28], [-5.83, 3.49, 36.2], [-7.12, 2.49, 34.28], [-4.21, 2.28, 33.83], [-1.94, 1.56, 46.82], [-9.59, -2.19, 45.72], [-6.57, -2.26, 45.46], [-7.2, -0.23, 43.43], [-9.98, 7.75, 43.52], [-6.56, -2.26, 41.45], [-9.53, -2.14, 41.26], [-1.5, 1.93, 39.88], [-9.09, 8.47, 38.5], [-9.94, -2.48, 38.34], [-11.42, 6.57, 36.31], [-8.65, -1.46, 36.24], [-9.97, -2.49, 34.34], [-9.05, 8.43, 34.02], [-7.27, -0.28, 46.82], [-4.26, -0.34, 45.72], [-1.24, -0.42, 45.46], [-1.87, 1.62, 43.43], [-4.66, 9.59, 43.52], [-1.23, -0.41, 41.45], [-4.21, -0.29, 41.26], [-6.83, 0.08, 39.88], [-3.77, 10.32, 38.49], [-4.61, -0.63, 38.31], [-6.07, 8.42, 36.29], [-3.34, 0.41, 36.21], [-4.6, -0.61, 34.29], [-3.8, 10.26, 33.92]], "relaxed_positions_A": [[-8.52, 2.46, 6.94], [-6.38, 1.23, 8.64], [-8.52, 0.0, 10.65], [-8.52, 2.46, 12.3], [-6.39, 1.23, 13.99], [-6.39, 3.69, 16.0], [-8.52, 2.46, 17.7], [-6.39, 1.23, 20.65], [-8.52, 0.0, 22.35], [-8.52, 2.46, 24.36], [-6.39, 1.23, 26.05], [-6.33, 3.65, 27.69], [-8.4, 2.44, 29.77], [-6.32, 1.08, 31.37], [-10.65, 6.15, 6.94], [-8.51, 4.92, 8.64], [-10.65, 3.69, 10.65], [-10.65, 6.15, 12.3], [-8.52, 4.92, 13.99], [-8.52, 7.38, 16.0], [-10.65, 6.15, 17.7], [-8.52, 4.92, 20.65], [-10.65, 3.69, 22.35], [-10.65, 6.15, 24.36], [-8.52, 4.92, 26.05], [-8.51, 7.29, 27.64], [-10.72, 6.25, 29.75], [-8.47, 4.94, 31.35], [-4.26, 2.46, 6.94], [-2.12, 1.23, 8.64], [-4.26, 0.0, 10.65], [-4.26, 2.46, 12.3], [-2.13, 1.23, 13.99], [-2.13, 3.69, 16.0], [-4.26, 2.46, 17.7], [-2.13, 1.23, 20.65], [-4.26, 0.0, 22.35], [-4.26, 2.46, 24.36], [-2.13, 1.23, 26.05], [-2.1, 3.75, 27.78], [-4.45, 2.56, 29.8], [-2.18, 1.19, 31.61], [-6.39, 6.15, 6.94], [-4.25, 4.92, 8.64], [-6.39, 3.69, 10.65], [-6.39, 6.15, 12.3], [-4.26, 4.92, 13.99], [-4.26, 7.38, 16.0], [-6.39, 6.15, 17.7], [-4.26, 4.92, 20.65], [-6.39, 3.69, 22.35], [-6.39, 6.15, 24.36], [-4.26, 4.92, 26.05], [-4.21, 7.41, 27.72], [-6.58, 6.39, 29.68], [-4.39, 4.8, 31.74], [-6.39, -1.23, 6.94], [-6.38, 8.61, 8.64], [-8.52, 7.38, 10.65], [-6.39, -1.23, 12.3], [-6.39, 8.61, 13.99], [-4.26, 0.0, 16.0], [-6.39, -1.23, 17.7], [-6.39, 8.61, 20.65], [-8.52, 7.38, 22.35], [-6.39, -1.23, 24.36], [-6.39, 8.61, 26.05], [-4.2, 0.03, 27.65], [-5.33, -1.89, 30.29], [-6.35, 8.24, 32.88], [-10.65, -1.23, 6.94], [-8.51, -2.46, 8.64], [-10.65, -3.69, 10.65], [-10.65, -1.23, 12.3], [-8.52, -2.46, 13.99], [-8.52, 0.0, 16.0], [-10.65, -1.23, 17.7], [-8.52, -2.46, 20.65], [-10.65, -3.69, 22.35], [-10.65, -1.23, 24.36], [-8.52, -2.46, 26.05], [-8.54, -0.03, 27.71], [-10.58, -1.19, 29.6], [-8.37, -2.38, 31.27], [-2.13, 6.15, 6.94], [-10.64, 1.23, 8.64], [-2.13, 3.69, 10.65], [-2.13, 6.15, 12.3], [-10.65, 1.23, 13.99], [-10.65, 3.69, 16.0], [-2.13, 6.15, 17.7], [-10.65, 1.23, 20.65], [-2.13, 3.69, 22.35], [-2.13, 6.15, 24.36], [-10.65, 1.23, 26.05], [-10.7, 3.66, 27.8], [-2.21, 6.25, 29.56], [-10.57, 1.48, 31.5], [-4.26, 9.84, 6.94], [-2.12, 8.61, 8.64], [-4.26, 7.38, 10.65], [-4.26, 9.84, 12.3], [-2.13, 8.61, 13.99], [-2.13, 11.07, 16.0], [-4.26, 9.84, 17.7], [-2.13, 8.61, 20.65], [-4.26, 7.38, 22.35], [-4.26, 9.84, 24.36], [-2.13, 8.61, 26.05], [0.05, 0.09, 27.79], [-4.66, 9.94, 29.78], [-2.17, 8.74, 31.54], [-7.02, 7.65, 46.92], [-4.01, 7.59, 45.81], [-11.64, 3.82, 45.55], [-12.28, 5.86, 43.53], [-2.28, 6.46, 43.61], [-11.63, 3.83, 41.54], [-3.96, 7.64, 41.35], [-6.58, 8.01, 39.97], [-12.07, 3.46, 38.62], [-4.38, 7.28, 38.4], [-3.74, 5.2, 36.45], [-3.1, 8.31, 36.31], [-4.19, 7.13, 34.41], [-12.01, 3.38, 33.99], [-12.35, 5.8, 46.92], [-9.34, 5.74, 45.81], [-6.32, 5.67, 45.55], [-6.95, 7.7, 43.53], [-7.6, 4.61, 43.61], [-6.31, 5.67, 41.54], [-9.28, 5.79, 41.35], [-11.9, 6.17, 39.97], [-6.74, 5.32, 38.61], [-9.7, 5.43, 38.42], [-9.07, 3.39, 36.4], [-8.46, 6.45, 36.32], [-9.72, 5.47, 34.4], [-6.78, 5.28, 34.01], [-4.54, 4.57, 46.92], [-1.53, 4.51, 45.81], [-9.16, 0.75, 45.55], [-9.79, 2.78, 43.53], [-10.44, -0.31, 43.61], [-9.15, 0.75, 41.54], [-1.47, 4.56, 41.35], [-4.09, 4.94, 39.97], [-9.59, 0.38, 38.62], [-1.89, 4.18, 38.44], [-1.3, 2.15, 36.42], [-11.29, 1.52, 36.32], [-1.88, 4.18, 34.39], [-9.62, 0.33, 34.15], [-9.86, 2.73, 46.92], [-6.85, 2.67, 45.81], [-3.84, 2.59, 45.55], [-4.47, 4.63, 43.53], [-5.12, 1.54, 43.61], [-3.82, 2.6, 41.54], [-6.8, 2.72, 41.35], [-9.42, 3.1, 39.97], [-4.28, 2.22, 38.61], [-7.23, 2.37, 38.42], [-6.63, 0.33, 36.44], [-5.98, 3.4, 36.29], [-7.21, 2.38, 34.38], [-4.34, 2.29, 33.8], [-2.05, 1.5, 46.92], [-9.69, -2.25, 45.81], [-6.68, -2.33, 45.55], [-7.31, -0.29, 43.53], [-10.09, 7.69, 43.61], [-6.66, -2.32, 41.54], [-9.64, -2.2, 41.35], [-1.61, 1.87, 39.97], [-9.23, 8.38, 38.61], [-10.07, -2.57, 38.43], [-11.57, 6.47, 36.42], [-8.85, -1.55, 36.34], [-10.12, -2.54, 34.41], [-9.33, 8.34, 34.13], [-7.38, -0.35, 46.92], [-4.37, -0.4, 45.81], [-1.35, -0.48, 45.55], [-1.98, 1.55, 43.53], [-4.76, 9.53, 43.61], [-1.34, -0.48, 41.54], [-4.31, -0.36, 41.35], [-6.93, 0.02, 39.97], [-3.92, 10.22, 38.6], [-4.73, -0.73, 38.38], [-6.22, 8.31, 36.34], [-3.51, 0.29, 36.2], [-4.94, -0.5, 34.3], [-3.92, 10.15, 33.94]], "largest_force_eV_per_A": 0.037}, "notes_on_the_results": {"warnings": ["Spin–orbit coupling may close or invert GeSb₂Te₄'s gap, so its edges may be out by a few tenths of an eV.", "The Fermi level has reached r²SCAN's own conduction band, whose carriers hold it back, so the barriers are less sure. The edges are read just behind the relaxed atoms.", "The joined cell has rearranged, moving an atom of Te in GeSb₂Te₄ by 1.5 Å, and another search could end elsewhere.", "The comparison with measurements had no search of the whole zone, and took every spin–orbit shift from r²SCAN, so it doesn't test how the edges of GeSb₂Te₄ are found here."], "why_null": "Values of electron_barrier_eV, hole_barrier_eV, interface_dipole_eV and other_endings that aren't known to be sound are left out."}, "run_times": ["structure search with the learned potential PET-MAD and D3 (196 atoms): 226 s on 16 vCPUs (Intel Xeon).", "r²SCAN+rVV10 potentials and edges of a bulk crystal in our DFT code (7 atoms): 18 s on 16 vCPUs (Intel Xeon).", "HSE06 band edges of a bulk crystal in our DFT code (7 atoms): 31 s on 16 vCPUs (AMD EPYC).", "r²SCAN+rVV10 relaxation of a slab in our DFT code, 7 runs (84 to 196 atoms): 63 to 2,861 s each on 16 vCPUs (AMD EPYC, Intel Xeon).", "r²SCAN+rVV10 single point of a slab in our DFT code, 3 runs (196 atoms): 556 to 789 s each on 60 vCPUs (AMD EPYC, Intel Xeon).", "r²SCAN+rVV10 single point of a slab in our DFT code, 4 runs (84 to 112 atoms): 237 to 283 s each on 16 vCPUs (Intel Xeon).", "HSE06 band edges of GeSb₂Te₄, at listed points and over the zone, in our DFT code (7 atoms): 35 s on 16 vCPUs (Intel Xeon).", "HSE06 band edges of GeSb₂Te₄ over the zone, without and with spin–orbit coupling, each started from r²SCAN, in our DFT code (7 atoms): 131 s on 16 vCPUs (Intel Xeon)."]}